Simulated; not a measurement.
{"property": "local vibrational modes of a defect", "host": "silicon", "formula": "Si", "defect": "N on a site of Si paired with an interstitial O", "symbol": "N_Si–O_i", "charge": "-1", "space_group_of_the_host": "Fd-3m", "series": ["Local modes of an interstitial O paired with another defect, in silicon", "Local modes of N_Si–O_i in silicon, by charge", "Local modes of N_Si–O_i(-1) across hosts"], "method": "Every value is calculated by DFT, and not measured, in the plane-wave PAW program VASP 6.6.1, and is in the meta-GGA r²SCAN unless it's under another method's name. The cell has 216 sites, on the lattice of r²SCAN in our DFT code, with one mean-value k-point, a cutoff of 500 eV and the PAW files N_GW_new, O_GW_new and Si. Its charge has a uniform background, and its forces no correction for that. Each run began with a rough one in PBEsol, from neutral atoms, whose mismatch in charge can set off a BRMIX warning there. The form and spin that it starts from were the lowest at this charge in HSE06, in a search of many sites, shapes and spins in our DFT code, on an earlier build, in which this charge is stable for some Fermi levels. That leaves out states whose carrier spreads into the host's bands. Such a search misses a lower form in about 4% of cases. r²SCAN relaxed that start, and moved each light atom (O#1 and N#2) by ±0.02 Å along three axes. The other force constants began as the perfect supercell's in r²SCAN, with guessed springs for new bonds. Those that a local mode needs were then calculated, by further moves along it, until at least 95% of it lay along calculated moves. That analysis is by our own code. To compare methods, r²SCAN, the screened hybrid HSE06 and the GGAs PBEsol and RPBE were each set to relax the defect in a cell of 64 sites with one k-point, and to move it there along the highest of those modes, up to three (only the highest of a degenerate set), allowing for a small change in their shape. All keep that one lattice. Each method's own would change its values. There is no dispersion term, spin–orbit coupling, temperature or zero-point expansion of the lattice.", "lab_check": "For modes of heavier atoms, r²SCAN passed a check against 45 measured lines in semiconductors, with none in an oxide. It found no mode for one. Its harmonic values of the rest were 2.0% off on average and 9% at worst, and its changes between defects in one host were 8% off, with the right sign in 269 of the 270 that were over 3%. HSE06 was about 2% off, and PBEsol and RPBE 3 to 4% too low. Over both H and heavier atoms, 45 isotope shifts were 4.6% off. Most of the measured lines were read in abstracts, reviews and tables, and no mode in a gap of the host's bands was among them.", "known_error": "In four defects in silicon, a 2×2×2 k-mesh changed the local modes in this cell by at most 1.3%. But it changed the two of H beside Pt by 6% and 25%, and H beside Ag didn't converge on it, so a defect with a deep level and a soft bond can be much further off. Harder PAW files at 950 eV changed 115 defects' modes by 0.5% on average and 7% at most. Moving every atom changed three defects' by at most 0.2%. A mode near a band's edge can count as local in one cell and not in another, and one can be missed if it's weakly localised, above all in a gap, or if it lies mostly on a displaced neighbour. Under 1,000 cm⁻¹ HSE06's values, which come from its forces, are now and then rough. ", "definitions": "A local mode here lies outside the perfect crystal's phonon bands (over 1% above their top, or in a gap and 2.5% clear of them), and has at least 30% of its kinetic energy on the light atoms and their neighbours. The defect's other atoms may have modes of their own, which are given apart, and only where they were calculated and lie over 2% above the bands. The point group is that of the atoms within about 3 Å of the defect, to 0.05 Å. Modes that it makes degenerate are given as one, at their mean, since the cell's shape and its k-points can split them, and can lower the point group too. Wavenumbers are harmonic unless they're called anharmonic, and are for each element's commonest isotope. Whether a mode shows in infrared absorption or Raman scattering isn't calculated. A light atom's force constants and own wavenumbers are with every other atom held, along its three principal axes, and aren't lines of a spectrum. Its quartiles are those of the wavenumbers among which its kinetic energy along that axis is shared once all atoms move. Inside the host's bands these are rough, since they rest mostly on the perfect crystal's force constants, and are no sharp lines. A small v is a vacancy.", "structure_in_r²SCAN": {"shape": "One O lies between the sites, with 2 Si at 1.62 to 1.64 Å. One N lies 0.84 Å from a 4-fold site of Si, with 3 Si at 1.78 to 1.84 Å. Those two atoms are 2.68 Å apart. Of the host's other atoms, these have drawn apart: Si–Si from 2.36 to 3.16 Å.", "point_group": "C1", "atoms_Å": {"O#1": "0.000 0.000 0.000", "N#2": "-0.277 2.213 -1.486", "Si#3": "-1.153 0.845 -0.753", "Si#4": "0.495 -1.188 1.019", "Si#5": "-1.058 2.992 -2.907", "Si#6": "1.205 2.874 -0.624"}, "largest_force_left_eV/Å": 0.006}, "electrons_in_r²SCAN": {"net_spin_μB": 0, "least_gap_within_one_spin_at_the_k_point_eV": 0.6, "energies_of_other_net_spins_above_it_unrelaxed_with_64_sites_and_one_k_point_eV": {"2 μB": 0.75}}, "top_of_the_host's_phonon_bands_in_r²SCAN": "519 cm⁻¹, from the force constants of a perfect cell of 216 sites.", "local_modes": [{"r²SCAN_wavenumber_cm⁻¹": 1080, "degeneracy": 1, "lies": "108% above the host's phonon bands", "motion": "O#1 moves to and fro between Si#3 and Si#4, lengthening one distance as it shortens the other: an asymmetric stretch.", "shares_of_its_kinetic_energy": {"O#1": 0.8, "Si#3": 0.12, "Si#4": 0.08}, "moves_for_a_longest_of_1": {"O#1": "0.55 -0.63 0.55", "N#2": "0.00 0.05 -0.04", "Si#3": "-0.21 0.15 -0.13", "Si#4": "-0.07 0.18 -0.15"}, "changes_of_bonds_with_those_moves": {"O#1–Si#3": 1.27, "O#1–Si#4": -1.2}, "direction_of_O#1's_move": "4° from a ⟨111⟩ direction", "isotopes_in_r²SCAN": [{"change": "¹⁸O in place of ¹⁶O at O#1", "wavenumber_cm⁻¹": 1031, "shift_cm⁻¹": -48.9}], "by_method_with_64_sites_and_one_k_point_cm⁻¹": {"r²SCAN": 1085, "HSE06": 1098, "PBEsol": 1041, "RPBE": 1039}, "methods'_range_as_%_of_their_mean": 5.5}, {"r²SCAN_wavenumber_cm⁻¹": 779, "degeneracy": 1, "lies": "50% above the host's phonon bands", "shares_of_its_kinetic_energy": {"N#2": 0.77, "Si#3": 0.12, "Si#5": 0.09}, "moves_for_a_longest_of_1": {"O#1": "0.08 0.05 -0.03", "N#2": "0.04 -0.69 0.72", "Si#3": "0.01 0.22 -0.17", "Si#4": "0.03 -0.05 0.04", "Si#5": "-0.08 0.12 -0.19", "Si#6": "-0.01 0.03 -0.05"}, "changes_of_bonds_with_those_moves": {"O#1–Si#3": 0.21, "O#1–Si#4": 0.1, "N#2–Si#3": -1.05, "N#2–Si#5": 1.12, "N#2–Si#6": -0.14}, "direction_of_N#2's_move": "3° from a ⟨110⟩ direction", "isotopes_in_r²SCAN": [{"change": "¹⁵N in place of ¹⁴N at N#2", "wavenumber_cm⁻¹": 759, "shift_cm⁻¹": -20.1}], "by_method_with_64_sites_and_one_k_point_cm⁻¹": {"r²SCAN": 765, "HSE06": 775, "PBEsol": 748, "RPBE": 747}, "methods'_range_as_%_of_their_mean": 3.7}, {"r²SCAN_wavenumber_cm⁻¹": 702, "degeneracy": 1, "lies": "35% above the host's phonon bands", "shares_of_its_kinetic_energy": {"N#2": 0.75, "Si#3": 0.11, "Si#6": 0.07, "Si#5": 0.06}, "moves_for_a_longest_of_1": {"N#2": "-0.85 -0.40 -0.34", "Si#3": "0.18 0.19 -0.06", "Si#5": "0.13 -0.04 0.14", "Si#6": "0.15 0.10 0.10"}, "changes_of_bonds_with_those_moves": {"N#2–Si#3": -0.84, "N#2–Si#5": -0.66, "N#2–Si#6": 1.2}, "direction_of_N#2's_move": "23° from a ⟨111⟩ direction", "isotopes_in_r²SCAN": [{"change": "¹⁵N in place of ¹⁴N at N#2", "wavenumber_cm⁻¹": 684, "shift_cm⁻¹": -17.7}], "by_method_with_64_sites_and_one_k_point_cm⁻¹": {"r²SCAN": 690, "HSE06": 711, "PBEsol": 689, "RPBE": 675}, "methods'_range_as_%_of_their_mean": 5.2}, {"r²SCAN_wavenumber_cm⁻¹": 632, "degeneracy": 1, "lies": "22% above the host's phonon bands", "shares_of_its_kinetic_energy": {"Si#4": 0.41, "Si#3": 0.4, "O#1": 0.1, "N#2": 0.04, "Si#5": 0.03}, "moves_for_a_longest_of_1": {"O#1": "0.48 0.34 -0.28", "N#2": "0.01 0.25 -0.33", "Si#3": "-0.79 0.46 -0.38", "Si#4": "0.28 -0.75 0.60", "Si#5": "0.05 -0.14 0.20"}, "changes_of_bonds_with_those_moves": {"O#1–Si#3": 1.01, "O#1–Si#4": 1.28, "N#2–Si#3": 0.2, "N#2–Si#5": -0.61}, "isotopes_in_r²SCAN": [{"change": "¹⁸O in place of ¹⁶O at O#1", "wavenumber_cm⁻¹": 628, "shift_cm⁻¹": -3.5}, {"change": "¹⁵N in place of ¹⁴N at N#2", "wavenumber_cm⁻¹": 631, "shift_cm⁻¹": -0.9}]}], "light_atoms_in_r²SCAN": [{"atom": "O#1", "neighbours_Å": {"Si#3": 1.616, "Si#4": 1.642}, "angle_between_them_°": 152, "principal_axes": [{"axis": "-0.54 0.63 -0.55", "force_constant_eV/Å²": 55.4, "own_wavenumber_cm⁻¹": 970, "quartiles_cm⁻¹": [1080, 1080, 1080]}, {"axis": "0.84 0.45 -0.31", "force_constant_eV/Å²": 5.44, "own_wavenumber_cm⁻¹": 304, "quartiles_cm⁻¹": [160, 240, 260]}, {"axis": "-0.05 0.63 0.77", "force_constant_eV/Å²": 2.13, "own_wavenumber_cm⁻¹": 190, "quartiles_cm⁻¹": [90, 180, 240]}]}, {"atom": "N#2", "neighbours_Å": {"Si#3": 1.782, "Si#5": 1.799, "Si#6": 1.838}, "principal_axes": [{"axis": "0.07 -0.68 0.73", "force_constant_eV/Å²": 25.7, "own_wavenumber_cm⁻¹": 707, "quartiles_cm⁻¹": [780, 780, 780]}, {"axis": "0.85 0.43 0.32", "force_constant_eV/Å²": 20.1, "own_wavenumber_cm⁻¹": 625, "quartiles_cm⁻¹": [700, 700, 700]}, {"axis": "-0.53 0.60 0.60", "force_constant_eV/Å²": 4.81, "own_wavenumber_cm⁻¹": 306, "quartiles_cm⁻¹": [290, 300, 340]}]}], "bonds_by_method_with_64_sites_and_one_k_point_Å": {"mean from O#1 to Si#3 and Si#4": {"r²SCAN": 1.629, "HSE06": 1.625, "PBEsol": 1.643, "RPBE": 1.645}, "mean from N#2 to Si#3, Si#5 and Si#6": {"r²SCAN": 1.81, "HSE06": 1.806, "PBEsol": 1.813, "RPBE": 1.821}}, "host_crystal": {"primitive_cell_Å": ["0.0000 2.7221 -2.7221", "-2.7221 -2.7221 0.0000", "0.0000 2.7221 2.7221"], "supercell_matrices": {"216 sites": [[-3, -6, -3], [-3, 0, 3], [-3, 0, -3]], "64 sites": [[-2, -4, -2], [-2, 0, 2], [-2, 0, -2]]}}, "run_times": ["r²SCAN relaxation, force constants and local modes, in VASP, in the main cell (217 atoms): 5,288 s on 32 vCPUs (AMD EPYC).", "r²SCAN relaxation and displacements, in VASP, in the small cell (65 atoms): 525 s on 16 vCPUs (AMD EPYC).", "HSE06 relaxation and displacements, in VASP, in the small cell (65 atoms): 1,086 s on 16 vCPUs (AMD EPYC).", "PBEsol relaxation and displacements, in VASP, in the small cell (65 atoms): 247 s on 16 vCPUs (AMD EPYC).", "RPBE relaxation and displacements, in VASP, in the small cell (65 atoms): 186 s on 16 vCPUs (Intel Xeon).", "r²SCAN single point at another spin, in VASP, in the small cell (65 atoms): 99 s on 16 vCPUs (AMD EPYC)."]}